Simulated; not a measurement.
{"formula": "FrGaP", "space_group": "Immm", "property": "plasma frequency and Fermi velocity", "method": {"name": "r²SCAN+rVV10", "program": "The DFT code and BoltzTraP2 26.3.1", "known_error": "In our tests on 28 metals, its plasma frequencies missed the measured ones by 13% in the median and were mostly too high, most of all in the magnets Fe and FeSn, at 1.7 and 2.6 times the measured."}, "notes": ["BoltzTraP2 interpolated the bands from 463 irreducible k-points. The sums over the Fermi surface are at 300 K, without spin–orbit coupling. The plasma frequency is Drude's, unscreened. All electrons are taken to have one mean free path λ, which isn't calculated. Correlations that make electrons heavier are left out.", "The remaining notes are on the crystal's structure and ground state.", "Nearly all the compounds of Fr from which the hull is built are copies of like elements' compounds, so a missing competing phase is likelier than usual."], "caution": "Some of these results are doubtful; see the notes after them.", "values": {"plasma_frequency_eV": 1.07, "rms_fermi_velocity_1e5_m_per_s": 2.26, "resistivity_times_mean_free_path_1e-16_ohm_m2": 105, "lowest_plasma_frequency_eV": 0.21, "highest_plasma_frequency_eV": 1.47, "resistivity_times_mean_free_path_along_best_axis_1e-16_ohm_m2": 61.5, "resistivity_times_mean_free_path_along_worst_axis_1e-16_ohm_m2": null}, "structure": {"cell": {"a": 3.856, "b": 9.651, "c": 10.775}, "sites": [["Fr", "4i", 0, 0, 0.1963], ["Ga", "4g", 0, 0.3716, 0], ["P", "4h", 0, 0.2586, 0.5]], "relaxed_in": "r²SCAN+rVV10", "starting_structure": "a guess, made by putting other elements into another crystal's structure, with its cell estimated from like compounds, by learned potentials and a fit to DFT's volumes"}, "ground_state": {"method": "r²SCAN+rVV10", "program": "dft", "energy_above_hull_meV_per_atom": 36, "magnetic_order": "none"}, "notes_on_the_results": {"notes": ["The plasma frequency is 1.47 eV along a, 1.11 along b and 0.21 along c, with a root mean square of 1.07. On their own k-mesh, these sums have 0.29 states per eV and atom at the Fermi level.", "The resistivity times λ is 61.5 × 10⁻¹⁶ Ω m² along a, 84.4 along b and 2300 along c, with a harmonic mean of 105. A product of over 999 isn't given as a value, since it is only rough, and the k-mesh's noise can make it far too low.", "In this method it has few carriers, whose number rests on a slight overlap of the bands, so these figures are only rough."]}, "run_times": {"this_property": ["r²SCAN+rVV10 single point with band energies, 5 runs (6 atoms, 288 k-points): from 8 s (bands at 72 k-points) to 30 s (bands at 320 k-points) on 16 vCPUs (Intel Xeon), summing to 99 s.", "BoltzTraP2, band interpolation and Boltzmann transport, 3 runs (6 atoms, 2 bands): from 1 s (72 irreducible k-points) to 1 s (463 irreducible k-points) on 4 vCPUs (AMD EPYC), summing to 3 s.", "Together these used 27 vCPU-minutes."]}}